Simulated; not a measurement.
{"series": "Al at the Σ5 (310)[001] symmetric tilt boundary of fcc metals", "what_changes": "the host", "about": "These values are gathered from the members' own records, and the series may have further members that aren't given here. A pair of members is compared in the methods that have both. The methods disagree on it if two put it in opposite orders, each by more than any stated margin, and it's otherwise too close to tell if one is within that margin. Signs are counted likewise. A percentage is null where the mean size is within the margin. Agreement between methods doesn't show that they're right.", "quantities": [{"quantity": "segregation energy, in eV: the guest's lowest form at the boundary less its lowest in the bulk, so negative where it's bound", "methods_and_checks": ["r²SCAN relaxations, from a learned potential's search, with the other methods as single points on those structures, scaled to their own lattices. They're at 0 K, with one guest in a small periodic cell. In our tests on 14 cases in metals, twice the area moved the lowest segregation energy by 0.04 eV on average (6% of the mean size, and at most 0.20 eV), and the change in the work of separation by 0.05 eV on average (5% of the mean size, and at most 0.39 eV). Harder searches on other potentials found a form over 0.05 eV lower, in the bulk or at the boundary, in none of 40 random cases, and on the faces in 1 of 40. This sort missed its lab check, of segregation energies in metals. Differences between guests' enthalpies in one metal were off by 0.43 eV, or 139% of their measured size. The median of three of our higher-energy boundaries stood for a polycrystal. Ours is the lowest site's energy at 0 K, while a measurement is made hot, and averages over many sites."], "members": [{"member": "Cu", "r²SCAN": -0.19, "PBEsol": -0.25, "RPBE": -0.1}, {"member": "Rh", "r²SCAN": -0.15, "PBEsol": -0.21, "RPBE": -0.16}, {"member": "Ir", "r²SCAN": -0.18, "PBEsol": -0.23, "RPBE": -0.19}], "agreement": {"margin": 0.05, "all methods": {"on_each_member's_sign": {"agree": 3, "disagree": 0}, "on_each_pair's_order": {"agree": 0, "disagree": 0, "too_close_to_tell": 3}}, "PBEsol against r²SCAN": {"on_each_member's_sign": {"agree": 3, "disagree": 0}, "on_each_pair's_order": {"agree": 0, "disagree": 0, "too_close_to_tell": 3}, "mean_difference": -0.0567, "mean_absolute_difference_as_percent_of_the_mean_size": 32.7, "mean_absolute_difference_in_changes_between_members_as_percent_of_their_mean_size": null}, "RPBE against r²SCAN": {"on_each_member's_sign": {"agree": 3, "disagree": 0}, "on_each_pair's_order": {"agree": 0, "disagree": 0, "too_close_to_tell": 3}, "mean_difference": 0.0233, "mean_absolute_difference_as_percent_of_the_mean_size": 21.2, "mean_absolute_difference_in_changes_between_members_as_percent_of_their_mean_size": null}}}, {"quantity": "change in the ideal work of separation, in eV for each guest, when the boundary is parted into two free faces, with the guest in its lowest form on or just under either face", "methods_and_checks": ["r²SCAN relaxations, from a learned potential's search, with the other methods as single points on those structures, scaled to their own lattices. They're at 0 K, with one guest in a small periodic cell. In our tests on 14 cases in metals, twice the area moved the lowest segregation energy by 0.04 eV on average (6% of the mean size, and at most 0.20 eV), and the change in the work of separation by 0.05 eV on average (5% of the mean size, and at most 0.39 eV). Harder searches on other potentials found a form over 0.05 eV lower, in the bulk or at the boundary, in none of 40 random cases, and on the faces in 1 of 40. This sort passed its lab check, of the sign of a guest's effect on cohesion in metals. Most of those measurements are loose, and the size of the change is unchecked."], "members": [{"member": "Cu", "r²SCAN": 0.13, "PBEsol": 0.15, "RPBE": 0.14}, {"member": "Rh", "r²SCAN": -0.24, "PBEsol": -0.33, "RPBE": -0.07}, {"member": "Ir", "r²SCAN": -0.71, "PBEsol": -0.83, "RPBE": -0.55}], "agreement": {"margin": 0.05, "all methods": {"on_each_member's_sign": {"agree": 3, "disagree": 0}, "on_each_pair's_order": {"agree": 3, "disagree": 0}}, "PBEsol against r²SCAN": {"on_each_member's_sign": {"agree": 3, "disagree": 0}, "on_each_pair's_order": {"agree": 3, "disagree": 0}, "mean_difference": -0.0633, "mean_absolute_difference_as_percent_of_the_mean_size": 21.3, "mean_absolute_difference_in_changes_between_members_as_percent_of_their_mean_size": 16.7}, "RPBE against r²SCAN": {"on_each_member's_sign": {"agree": 3, "disagree": 0}, "on_each_pair's_order": {"agree": 3, "disagree": 0}, "mean_difference": 0.113, "mean_absolute_difference_as_percent_of_the_mean_size": 31.5, "mean_absolute_difference_in_changes_between_members_as_percent_of_their_mean_size": 19.0}}}]}